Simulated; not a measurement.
{"film": "amorphous In–Ga–Zn oxide (In:Ga:Zn = 2:1:1)", "defect": "an oxygen vacancy", "series": "Oxygen vacancies in amorphous In–Ga–Zn oxide (In:Ga:Zn = 2:1:1), from site to site", "method": "Plane-wave PAW DFT in our DFT code, at the one k-point (¼, ¼, ¼) and at the film's own fixed lattice. r²SCAN found the structures, with the middle of a smooth cutoff at 330 eV in the searches and then at 540 eV. HSE06, DD-PBE0 and HISS are single points at those structures, at 510 eV. DD-PBE0 has 1/ε∞ = 0.267 of exact exchange, by the film's calculated ε∞, and HISS is a double range-separated hybrid. An even number of electrons was relaxed without spin, and then tested for a lower magnetic state in r²SCAN, but in the hybrids only at saddles with a narrow gap. \"HSE06, relaxed\" is no single point, but has each structure converged again in HSE06. At each charge DFT relaxed starting structures about the site, and for a full shell that stayed there a learned potential proposed more. The lowest form at the site was taken, which needn't be the lowest in the cell. Where hops were searched, it then settled, step by step, into any lower minimum that it reaches with its electrons kept, either over less than 0.2 eV or, if that minimum is no hop away, by a way no higher than its lowest hop. Values are for the settled form unless they say otherwise. A vacancy lies at that O site of the perfect film which is left over when all O are matched to those by the least movement, so it can move while trapped electrons stay on some of the same metals. An ionised one often settles at another site, and its main level then includes that move. Annealing, which wasn't done, would let an ionised one find lower sites and the glass close up further about it, and so raise its levels. A hop moves an O or H by over 1.5 Å to another site, or changes what an H is bonded to. It keeps any trapped electrons at every minimum and saddle on its way, and in r²SCAN has a barrier back of at least 0.15 eV. Its barrier is r²SCAN's highest saddle over the start, with no zero-point energy or correction for images. Where it has several, those within 0.1 eV of that one were tested too, and some lower ones, as where its prefactor is large. Its rate adds the waiting time over any of them that lengthens the wait by a quarter or more in some method. An untested one may still be the slowest. A rate is along that one way, and counts no time in any minimum but the start. A hop's end may fall further. A single hop may be undone, so these aren't the activation energies of diffusion. Climbing-image nudged elastic bands (NEBs) ran towards the likeliest neighbouring minima. A saddle was sought at each hump, and any that converged was relaxed down both sides, until saddles, or NEBs with no hump, joined the two ends, or a few rounds had run. The lowest hops found are given, with each sort of end in turn. Rates are from harmonic transition-state theory with quantum modes and no thermal expansion, times Skodje and Truhlar's tunnelling factor for a parabolic barrier. A prefactor is one saddle's rate divided by exp(−barrier/kT), so it includes the zero-point energy, which the barrier leaves out. Every method's rate has r²SCAN's prefactor, in which any other mode within 15 cm⁻¹ of zero counts as 15. The modes are the whole cell's, at the lower cutoff. Structures and charges are r²SCAN's. In, Ga and Zn count as bonded to O within 2.65, 2.35 and 2.5 Å, and to H within 2.45, 2.2 and 2.25. A bond to O is broken or made if it passes that by 0.15 Å on both sides. Coordinates are in Å from the O, the vacant site, the H or the middle of two H.", "film's_making": "The film is modelled by 8 cubic, periodic and stoichiometric cells of 171 atoms, with no surface and no hydrogen of their own. A learned potential cooled each from a melt, at 10 K/ps from 1,900 to 700 K, at no pressure. r²SCAN relaxed the cells to zero pressure, though a cube keeps a shear stress of about 1 GPa, and aged them: it put a vacancy (neutral, and +2) or a proton at each O, or a hydride beside each metal atom, relaxed, undid that and relaxed again, and kept any form that was over 0.04 eV lower with no O–O or metal–metal bond. A wider search can still find lower ones. A sputtered or ALD film isn't made so, and its structure may differ.", "known_errors": "At 34 sites r²SCAN's search was repeated with twice the effort and another seed. Of their 50 lowest barriers, 37 stayed within 0.05 eV. The rest moved by a median of 24%, and three several-fold, mostly as the defect began in another form. At the full cutoff and with opposite finite differences, 12 hops' r²SCAN prefactors moved by 0.08 of a decade (root mean square; 20%), but the harmonic approximation itself wasn't tested. Converged again in cells eight times as large, in r²SCAN at the lower cutoff, 61 barriers moved by 0.10 eV (root mean square; 12% of their mean), and most where the defect rearranges the film widely. Nine more had saddles whose filled level lay over r²SCAN's conduction edge or within 0.3 eV of it, and at least four of those ionised. Even with their electrons kept at the defect, the nine fell by 25% on average (17% in HSE06 at those structures), and two by over 75%. At the same structures, 31 r²SCAN barriers differed in VASP by 0.05 eV (root mean square; 6%). Against the RPA at the same structures, 36 barriers of defects with H were on average 12% lower in r²SCAN, and 7 to 8% in HSE06 and DD-PBE0, while HISS's scattered by 12%. For 24 of bare vacancies, the root mean square difference was 5% in HSE06 and DD-PBE0, 10% in r²SCAN and 14% in HISS. ", "lab_check": "We found no measured barrier or rate that is known to be this defect's, so these values are unchecked. Models of films' anneals and transistors' drift that were built on like calculations have missed their tests against measurements.", "cell": {"atoms": "In36 Ga18 Zn18 O99", "side_Å": 12.94, "film's_density_g/cm³": 6.1}, "site": "cell 8, site 152 (In3Zn), an O that was chosen at random, apart from its cell's others", "charges": [{"charge": "+2", "start": {"vacant_O_site_in_the_perfect_film,_which_isn't_the_chosen_one": {"its_metals_(and_how_many_O_each_has)": "In at 2.04 Å (6 O), Zn at 2.09 Å (5 O), In at 2.23 Å (6 O), In at 2.26 Å (7 O)", "Bader_charge_e": -1.28, "electron's_potential_energy_over_the_mean_at_O_eV": 0.88}}, "search": "20 relaxations at neighbouring places, 31 NEBs and 33 saddles", "hops": [{"hop": "the vacancy moves", "saddles_on_the_way": 2, "film's_change": {"furthest_move": "O by 2.10 Å", "move_over_0.5_Å": "2 O, 1 Ga and 1 Zn", "bonds_broken": "2 In–O, 1 Ga–O and 1 Zn–O", "bonds_made": "1 In–O, 1 Ga–O and 2 Zn–O"}, "saddle": {"its_unstable_mode_moves_most": "O", "moving_O's_metals": "In at 1.97 Å (4 O), In at 2.08 Å (6 O), In at 2.47 Å (5 O)", "atoms_within_3.5_Å_of_the_moving_O_xyz": "O 0.00 0.00 0.00; In -1.52 1.25 0.09; In 0.43 -1.91 0.72; O 2.32 -0.83 -0.05; In 2.17 1.16 0.23; O 0.89 2.51 -0.63; In 1.48 -1.08 -2.07; O 0.16 -2.64 -1.23; O -1.67 -2.21 1.38; O 1.55 1.75 2.13; Zn -1.49 -2.01 -2.00; O -2.91 -0.95 -1.36; O -3.19 0.64 1.23; O -0.15 -0.96 -3.36", "imaginary_wavenumber_cm⁻¹": 76}, "end": {"metals_about_the_emptied_site": "In3Zn"}, "end_over_the_start_eV": {"r²SCAN": 1.16, "HSE06": 1.15, "DD-PBE0": 1.15, "HISS": 1.16, "HSE06, relaxed": 1.14}, "barrier_eV": {"r²SCAN": 1.38, "HSE06": 1.3, "DD-PBE0": 1.29, "HISS": 1.23, "HSE06, relaxed": 1.28}, "barrier's_range_across_methods": {"eV": 0.15, "percent_of_their_mean": 12}, "zero-point_change_eV": 0.04, "rates": {"100 °C": {"prefactor_THz": 1.8, "log10_of_the_rate_per_second": {"r²SCAN": -6.4, "HSE06": -5.2, "DD-PBE0": -5.1, "HISS": -4.3, "HSE06, relaxed": -5.0}, "range_in_decades": 2.1}, "250 °C": {"prefactor_THz": 2.4, "log10_of_the_rate_per_second": {"r²SCAN": -1.0, "HSE06": -0.1, "DD-PBE0": 0.0, "HISS": 0.5, "HSE06, relaxed": 0.1}, "range_in_decades": 1.5}, "400 °C": {"prefactor_THz": 2.7, "log10_of_the_rate_per_second": {"r²SCAN": 2.1, "HSE06": 2.7, "DD-PBE0": 2.8, "HISS": 3.2, "HSE06, relaxed": 2.9}, "range_in_decades": 1.2}}}, {"hop": "the vacancy moves", "saddles_on_the_way": 4, "film's_change": {"furthest_move": "O by 2.99 Å", "move_over_0.5_Å": "4 O, 1 Ga and 1 Zn", "bonds_broken": "2 In–O, 2 Ga–O and 3 Zn–O", "bonds_made": "3 In–O, 2 Ga–O and 4 Zn–O"}, "saddle": {"its_unstable_mode_moves_most": "O", "moving_O's_metals": "Ga at 1.96 Å (5 O), In at 2.03 Å (5 O), Zn at 2.22 Å (5 O)", "atoms_within_3.5_Å_of_the_moving_O_xyz": "O 0.00 0.00 0.00; Ga -1.71 -0.90 -0.32; In 1.68 -0.21 1.12; Zn -0.27 1.12 -1.90; O -2.13 0.81 -1.02; Zn -1.51 2.05 0.41; O -1.85 -1.32 1.54; O 0.56 -0.44 -2.67; Zn 1.90 -1.53 -1.44; O -0.02 2.79 -1.02; O 2.84 1.42 0.35; O -1.47 -2.49 -1.38; O 1.16 -1.85 2.36; In 1.45 2.96 0.43; O 3.02 -1.56 0.24; Ga -0.63 -2.09 2.68; O -0.34 3.05 1.63", "imaginary_wavenumber_cm⁻¹": 110}, "end": {"metals_about_the_emptied_site": "InGaZn2"}, "end_over_the_start_eV": {"r²SCAN": 0.87, "HSE06": 0.84, "DD-PBE0": 0.84, "HISS": 0.83, "HSE06, relaxed": 0.83}, "barrier_eV": {"r²SCAN": 1.61, "HSE06": 1.66, "DD-PBE0": 1.67, "HISS": 1.81, "HSE06, relaxed": 1.67}, "barrier's_range_across_methods": {"eV": 0.21, "percent_of_their_mean": 12}, "zero-point_change_eV": -0.04, "rates": {"100 °C": {"prefactor_THz": 13.0, "log10_of_the_rate_per_second": {"r²SCAN": -8.6, "HSE06": -9.3, "DD-PBE0": -9.5, "HISS": -11.4, "HSE06, relaxed": -9.4}, "range_in_decades": 2.8}, "250 °C": {"prefactor_THz": 12.0, "log10_of_the_rate_per_second": {"r²SCAN": -2.4, "HSE06": -2.9, "DD-PBE0": -3.1, "HISS": -4.4, "HSE06, relaxed": -3.0}, "range_in_decades": 2.0}, "400 °C": {"prefactor_THz": 11.0, "log10_of_the_rate_per_second": {"r²SCAN": 1.0, "HSE06": 0.6, "DD-PBE0": 0.5, "HISS": -0.5, "HSE06, relaxed": 0.6}, "range_in_decades": 1.5}}}, {"hop": "the vacancy moves", "saddles_on_the_way": 4, "at_the_highest": "a rearrangement on the way", "film's_change": {"furthest_move": "O by 2.90 Å", "move_over_0.5_Å": "3 O, 1 Ga, 2 Zn and 1 In", "bonds_broken": "5 In–O, 3 Ga–O and 1 Zn–O", "bonds_made": "5 In–O, 3 Ga–O and 3 Zn–O"}, "saddle": {"its_unstable_mode_moves_most": "O", "moving_O's_metals": "Ga at 1.83 Å (4 O), Ga at 1.90 Å (5 O)", "atoms_within_3.5_Å_of_the_moving_O_xyz": "O 0.00 0.00 0.00; Ga 0.03 1.68 -0.73; Ga -0.46 -0.60 1.74; O 0.88 -2.12 1.08; O -1.95 0.69 1.69; In 2.45 -0.69 0.93; In 0.61 -2.50 -1.06; O 2.33 -1.16 -1.06; O 1.08 1.43 -2.22; O -1.70 2.03 -1.32; In -2.88 0.68 -0.33; O 0.80 -0.14 3.06; O -1.74 -1.92 1.93; O 0.01 3.22 0.30; Ga 2.48 0.07 -2.39", "imaginary_wavenumber_cm⁻¹": 102}, "end": {"metals_about_the_emptied_site": "In3"}, "end_over_the_start_eV": {"r²SCAN": 1.6, "HSE06": 1.58, "DD-PBE0": 1.59, "HISS": 1.65, "HSE06, relaxed": 1.57}, "barrier_eV": {"r²SCAN": 1.78, "HSE06": 1.76, "DD-PBE0": 1.76, "HISS": 1.85, "HSE06, relaxed": 1.75}, "barrier's_range_across_methods": {"eV": 0.1, "percent_of_their_mean": 6}, "zero-point_change_eV": 0.0, "rates": {"100 °C": {"prefactor_THz": 7.3, "log10_of_the_rate_per_second": {"r²SCAN": -11.1, "HSE06": -10.9, "DD-PBE0": -11.0, "HISS": -12.1, "HSE06, relaxed": -10.7}, "range_in_decades": 1.4}, "250 °C": {"prefactor_THz": 7.7, "log10_of_the_rate_per_second": {"r²SCAN": -4.2, "HSE06": -4.0, "DD-PBE0": -4.1, "HISS": -4.9, "HSE06, relaxed": -3.9}, "range_in_decades": 1.0}, "400 °C": {"prefactor_THz": 7.8, "log10_of_the_rate_per_second": {"r²SCAN": -0.4, "HSE06": -0.3, "DD-PBE0": -0.3, "HISS": -0.9, "HSE06, relaxed": -0.2}, "range_in_decades": 0.8}}}]}, {"charge": "0", "start": {"vacant_O_site_in_the_perfect_film": {"its_metals_(and_how_many_O_each_has)": "Zn at 1.98 Å (5 O), In at 2.07 Å (6 O), In at 2.15 Å (7 O), In at 2.28 Å (6 O)", "Bader_charge_e": -1.29, "electron's_potential_energy_over_the_mean_at_O_eV": 0.33}, "trapped_electrons": {"of_the_highest_filled_level": "In with 4 O has 22% (and gains 0.81 e), In with 5 O has 11% (and gains 0.33 e)", "closest_of_those_metals": "In–In at 2.89 Å, against 3.18 in the perfect film"}}, "search": "13 relaxations at neighbouring places, 13 NEBs and 16 saddles", "ionising": "It can give electrons to the conduction band. In r²SCAN the lowest such way found has its top 0.55 eV over the start. That is only an upper bound, and has no rate, since the band lies well over its true edge at this k-point. That way is lower than any hop that was found at this charge, so in r²SCAN it would probably ionise first.", "hops": [{"hop": "the vacancy moves", "saddles_on_the_way": 1, "film's_change": {"furthest_move": "O by 2.76 Å", "move_over_0.5_Å": "1 O", "bonds_broken": "1 Ga–O and 1 Zn–O", "bonds_made": "2 In–O"}, "saddle": {"its_unstable_mode_moves_most": "O", "moving_O's_metals": "Zn at 1.87 Å (5 O), Zn at 1.98 Å (4 O), In at 2.01 Å (5 O)", "atoms_within_3.5_Å_of_the_moving_O_xyz": "O 0.00 0.00 0.00; Zn -0.52 -0.56 -1.70; Zn -1.72 0.22 0.95; In 1.32 1.17 0.96; O -2.23 -1.18 -0.58; O -0.61 1.50 2.09; In 1.09 -1.98 1.52; Ga -0.71 2.72 -1.13; O 1.65 0.19 -2.66; O 3.20 0.34 0.15; O 0.11 -2.28 -2.39; O -0.06 -3.32 0.26; O -2.36 2.43 -0.45", "imaginary_wavenumber_cm⁻¹": 253}, "end": {"trapped_electrons": {"of_the_highest_filled_level": "Ga with 3 O has 13% (and gains 0.55 e), Zn with 4 O has 12% (and gains 0.30 e), In with 5 O has 11% (and gains 0.43 e)", "closest_of_those_metals": "Ga–Zn at 2.68 Å, against 3.16 in the perfect film"}, "metals_about_the_emptied_site": "InGaZn2"}, "end_over_the_start_eV": {"r²SCAN": 0.69, "HSE06": 0.82, "DD-PBE0": 0.83, "HISS": 0.95, "HSE06, relaxed": 0.8}, "barrier_eV": {"r²SCAN": 2.16, "HSE06": 2.42, "DD-PBE0": 2.54, "HISS": 2.98, "HSE06, relaxed": 2.33}, "barrier's_range_across_methods": {"eV": 0.81, "percent_of_their_mean": 33}, "zero-point_change_eV": -0.1, "rates": {"100 °C": {"prefactor_THz": 11000.0, "log10_of_the_rate_per_second": {"DD-PBE0": -18.3}}, "250 °C": {"prefactor_THz": 8300.0, "log10_of_the_rate_per_second": {"DD-PBE0": -8.6}}, "400 °C": {"prefactor_THz": 7300.0, "log10_of_the_rate_per_second": {"DD-PBE0": -3.2}}}, "notes": ["At the saddle, in r²SCAN, HSE06, HISS and relaxed HSE06, the highest filled level lies over the conduction edge or within 0.3 eV of it, so in a larger cell the band may take its electrons.", "Its prefactor is unusually large, as the modes are much softer at the saddle. The harmonic rate may be too high."]}]}], "note_on_the_runs": "A run of rough relaxations has up to four, with the time of all and the steps of the longest.", "run_times": ["rough r²SCAN relaxations of a search, in our DFT code, 6 runs (170 atoms): 341 to 510 s each on 8 vCPUs (AMD EPYC).", "rough r²SCAN bands, with their saddles and descents, in our DFT code, 31 runs (170 atoms): 138 to 1,395 s each on 8 vCPUs (AMD EPYC, Intel Xeon).", "r²SCAN saddle search and single point, in our DFT code, 5 runs (170 atoms): 340 to 805 s each on 8 vCPUs (AMD EPYC, Intel Xeon).", "single points in HSE06, DD-PBE0, HISS, with the search for lower states, in our DFT code, 6 runs (170 atoms): 40 to 51 s each on one H200.", "HSE06 saddle search and single point, in our DFT code, 3 runs (170 atoms): 28 to 50 s each on one H200.", "r²SCAN relaxation and single point, in our DFT code, 4 runs (170 atoms): 264 to 345 s each on 8 vCPUs (AMD EPYC, Intel Xeon).", "HSE06 relaxation and single point, in our DFT code, 2 runs (170 atoms): 24 to 28 s each on one H100.", "the whole cell's rough r²SCAN force constants, by finite differences, in our DFT code, 3 runs (170 atoms): 165 to 193 s each on one H200.", "HSE06 relaxation and single point, in our DFT code, 2 runs (170 atoms): 21 to 30 s each on one H200.", "the whole cell's rough r²SCAN force constants, by finite differences, in our DFT code, 5 runs (170 atoms): 181 to 233 s each on one H100.", "rough r²SCAN relaxations of a search, in our DFT code, 4 runs (170 atoms): 169 to 482 s each on 4 vCPUs (AMD EPYC, Intel Xeon).", "rough r²SCAN bands, with their saddles and descents, in our DFT code, 13 runs (170 atoms): 279 to 4,386 s each on 4 vCPUs (AMD EPYC, Intel Xeon).", "single points in HSE06, DD-PBE0, HISS, with the search for lower states, in our DFT code, 2 runs (170 atoms): 62 to 132 s each on one H100.", "HSE06 saddle search and single point, in our DFT code (170 atoms): 95 s on one H100.", "single points in r²SCAN, HSE06, DD-PBE0, HISS, with the search for lower states, in our DFT code, 4 runs (170 atoms): 41 to 49 s each on one H100."]}